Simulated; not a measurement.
{"series": "Wet etching by HF₂⁻, with 6 further water molecules: Si(OH)₃ bound to N", "what_changes": "the group that leaves", "about": "These values are gathered from the members' own records, and the series may have further members that aren't given here. A pair of members is compared in the methods that have both. The methods disagree on it if two put it in opposite orders, each by more than any stated margin, and it's otherwise too close to tell if one is within that margin. Signs are counted likewise. A percentage is null where the mean size is within the margin. Agreement between methods doesn't show that they're right.", "quantities": [{"quantity": "the free-energy barrier at 25 °C, in kJ/mol, as the largest rise from the separate reactants, their complex or an intermediate", "methods_and_checks": ["Each cluster is a free molecule, whose name gives the bond that breaks after a dash, or as atoms 1 and 2 of its SMILES, and one step's rate isn't a film's etch rate. The functionals' values are def2-TZVPD single points by PySCF 2.15.1, in SMD water unless another continuum is named, on B3LYP-D4's structures, which a learned potential proposed, and with B3LYP-D4's vibrations. Any CCSD(T) is Psi4 1.11's DLPNO, with MP2's correction to the basis limit and ωB97M-V's solvation. The separate reactants are the cluster alone, and the etchant with its waters, each at 1 mol/L but for water, which is pure. Every method's barrier is along the path whose top is the lowest found by ωB97M-V, though it may start from a minimum beside that path, and every method's highest free energy is on that same path, which needn't be the lowest by the other methods. These calculations missed their check against measurements. ωB97M-V's barriers are 13 kJ/mol (17%) off on average for molecules in water, and order 49 of 53 clearly different pairs rightly, but its differences are about as far off as the measured ones are large. Against films' etch rates it's 27 kJ/mol (30%) off for Si, Ge and their compounds, and 44 (54%) too low for metals' oxides. It orders only 24 of 35 clear pairs of films rightly, and wrongly makes nitride faster than silica in dilute HF, and Ge slower than Si in H₂O₂."], "members": [{"member": "Si(OH)₃–NH₂", "note": "Associative.", "ωB97M-V": 23.9, "PBE0-D3(BJ)": 33.9, "r²SCAN-D4": 26.6, "LC-ωPBE-D3(BJ)": 26.6, "ωB97M-V in C-PCM": 28.4}, {"member": "Si(OH)₃–NHSiH₃", "note": "Associative.", "ωB97M-V": 54.4, "PBE0-D3(BJ)": 55.0, "r²SCAN-D4": 46.0, "LC-ωPBE-D3(BJ)": 54.7, "ωB97M-V in C-PCM": 59.6}], "agreement": {"margin": 4.0, "all methods": {"on_each_member's_sign": {"agree": 2, "disagree": 0}, "on_each_pair's_order": {"agree": 1, "disagree": 0}}, "PBE0-D3(BJ) against ωB97M-V": {"on_each_member's_sign": {"agree": 2, "disagree": 0}, "on_each_pair's_order": {"agree": 1, "disagree": 0}, "mean_difference": 5.3, "mean_absolute_difference_as_percent_of_the_mean_size": 13.5, "mean_absolute_difference_in_changes_between_members_as_percent_of_their_mean_size": 30.8}, "r²SCAN-D4 against ωB97M-V": {"on_each_member's_sign": {"agree": 2, "disagree": 0}, "on_each_pair's_order": {"agree": 1, "disagree": 0}, "mean_difference": -2.85, "mean_absolute_difference_as_percent_of_the_mean_size": 14.2, "mean_absolute_difference_in_changes_between_members_as_percent_of_their_mean_size": 36.4}, "LC-ωPBE-D3(BJ) against ωB97M-V": {"on_each_member's_sign": {"agree": 2, "disagree": 0}, "on_each_pair's_order": {"agree": 1, "disagree": 0}, "mean_difference": 1.5, "mean_absolute_difference_as_percent_of_the_mean_size": 3.8, "mean_absolute_difference_in_changes_between_members_as_percent_of_their_mean_size": 7.9}, "ωB97M-V in C-PCM against ωB97M-V": {"on_each_member's_sign": {"agree": 2, "disagree": 0}, "on_each_pair's_order": {"agree": 1, "disagree": 0}, "mean_difference": 4.85, "mean_absolute_difference_as_percent_of_the_mean_size": 12.4, "mean_absolute_difference_in_changes_between_members_as_percent_of_their_mean_size": 2.3}}}, {"quantity": "the path's highest free energy above the separate reactants at 25 °C, in kJ/mol", "methods_and_checks": ["Each cluster is a free molecule, whose name gives the bond that breaks after a dash, or as atoms 1 and 2 of its SMILES, and one step's rate isn't a film's etch rate. The functionals' values are def2-TZVPD single points by PySCF 2.15.1, in SMD water unless another continuum is named, on B3LYP-D4's structures, which a learned potential proposed, and with B3LYP-D4's vibrations. Any CCSD(T) is Psi4 1.11's DLPNO, with MP2's correction to the basis limit and ωB97M-V's solvation. The separate reactants are the cluster alone, and the etchant with its waters, each at 1 mol/L but for water, which is pure. Every method's barrier is along the path whose top is the lowest found by ωB97M-V, though it may start from a minimum beside that path, and every method's highest free energy is on that same path, which needn't be the lowest by the other methods. These calculations missed their check against measurements. ωB97M-V's barriers are 13 kJ/mol (17%) off on average for molecules in water, and order 49 of 53 clearly different pairs rightly, but its differences are about as far off as the measured ones are large. Against films' etch rates it's 27 kJ/mol (30%) off for Si, Ge and their compounds, and 44 (54%) too low for metals' oxides. It orders only 24 of 35 clear pairs of films rightly, and wrongly makes nitride faster than silica in dilute HF, and Ge slower than Si in H₂O₂."], "members": [{"member": "Si(OH)₃–NH₂", "ωB97M-V": 23.9, "PBE0-D3(BJ)": 24.7, "r²SCAN-D4": 15.3, "LC-ωPBE-D3(BJ)": 23.6, "ωB97M-V in C-PCM": 28.4}, {"member": "Si(OH)₃–NHSiH₃", "ωB97M-V": 54.4, "PBE0-D3(BJ)": 55.0, "r²SCAN-D4": 46.0, "LC-ωPBE-D3(BJ)": 54.7, "ωB97M-V in C-PCM": 59.6}], "agreement": {"margin": 4.0, "all methods": {"on_each_member's_sign": {"agree": 2, "disagree": 0}, "on_each_pair's_order": {"agree": 1, "disagree": 0}}, "PBE0-D3(BJ) against ωB97M-V": {"on_each_member's_sign": {"agree": 2, "disagree": 0}, "on_each_pair's_order": {"agree": 1, "disagree": 0}, "mean_difference": 0.7, "mean_absolute_difference_as_percent_of_the_mean_size": 1.8, "mean_absolute_difference_in_changes_between_members_as_percent_of_their_mean_size": 0.7}, "r²SCAN-D4 against ωB97M-V": {"on_each_member's_sign": {"agree": 2, "disagree": 0}, "on_each_pair's_order": {"agree": 1, "disagree": 0}, "mean_difference": -8.5, "mean_absolute_difference_as_percent_of_the_mean_size": 21.7, "mean_absolute_difference_in_changes_between_members_as_percent_of_their_mean_size": 0.7}, "LC-ωPBE-D3(BJ) against ωB97M-V": {"on_each_member's_sign": {"agree": 2, "disagree": 0}, "on_each_pair's_order": {"agree": 1, "disagree": 0}, "mean_difference": 0.0, "mean_absolute_difference_as_percent_of_the_mean_size": 0.8, "mean_absolute_difference_in_changes_between_members_as_percent_of_their_mean_size": 2.0}, "ωB97M-V in C-PCM against ωB97M-V": {"on_each_member's_sign": {"agree": 2, "disagree": 0}, "on_each_pair's_order": {"agree": 1, "disagree": 0}, "mean_difference": 4.85, "mean_absolute_difference_as_percent_of_the_mean_size": 12.4, "mean_absolute_difference_in_changes_between_members_as_percent_of_their_mean_size": 2.3}}}]}